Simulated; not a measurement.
{"formula": "RbCeAuTe3", "space_group": "Cmcm", "property": "effective masses", "method": {"name": "r²SCAN+rVV10 without spin–orbit coupling or phonons, as the bare bands' conductivity masses, averaged over each edge's carriers at 300 K", "program": "The DFT code and BoltzTraP2 26.3.1"}, "notes": ["A carrier's mass is the harmonic mean over directions.", "The distance to the next band is the least at one k-point, among the states within 0.1 eV of the edge.", "A density-of-states mass gives the effective density of states at 300 K, and can lie under the conductivity mass where a band isn't parabolic.", "Spin–orbit coupling on its heavy atoms can change the masses markedly.", "Values are capped at 50 mₑ. A heavier mass is only rough, and the interpolation's noise can make it far too light.", "Coordinates of k are in the reciprocal axes of the conventional cell.", "The remaining notes are on the crystal's structure and ground state.", "r²SCAN leaves the 4f electron of trivalent Ce at the Fermi level, which can make an insulator a metal. A partly filled 4f shell has several states in r²SCAN, and a calculation can end in one that is up to 0.1 eV per atom above the lowest.", "Without spin–orbit coupling, a narrow gap in r²SCAN+rVV10 of a compound of Sb, Te, Hg or Tl can be too wide as well as too narrow.", "With spin–orbit coupling a gap in r²SCAN+rVV10 is usually too narrow, so it needn't be nearer the real one than the gap without."], "caution": "Some of these results are doubtful; see the notes after them.", "values": {"electron_mass_mₑ": 43, "electron_masses_by_direction_mₑ": {"along a": 16, "along c": "over 50", "along b": "over 50"}, "electron_density_of_states_mass_mₑ": 33, "effective_density_of_conduction_states_at_300_K_per_cm3": 4.9e+21, "conduction_bottom_at": "zone-boundary point k = (0.5, 0.5, 0)", "distance_to_the_next_conduction_band_eV": 0.0, "hole_mass_mₑ": 1.1, "hole_masses_by_direction_mₑ": {"along a": 0.46, "along c": 2.1, "along b": 48}, "hole_density_of_states_mass_mₑ": 2.3, "effective_density_of_valence_states_at_300_K_per_cm3": 8.5e+19, "valence_top_at": "Γ", "distance_to_the_next_valence_band_eV": 0.12}, "structure": {"cell": {"a": 4.425, "b": 15.911, "c": 11.432}, "sites": [["Rb", "4c", 0, 0.2477, 0.25], ["Ce", "4a", 0, 0, 0], ["Au", "4c", 0, 0.5372, 0.25], ["Te", "4c", 0, 0.9294, 0.25], ["Te", "8f", 0, 0.3681, 0.5499]], "relaxed_in": "r²SCAN+rVV10", "starting_structure": "a guess, made by putting other elements into another crystal's structure, and relaxing or resizing it with learned potentials"}, "ground_state": {"method": "r²SCAN+rVV10", "program": "dft", "energy_above_hull_meV_per_atom": 11, "magnetic_order": "none"}, "notes_on_the_results": {"notes": ["Electrons, whose edge lies at the zone-boundary point k = (0.5, 0.5, 0): 16.1 mₑ along a, 140 along c and 1100 along b, with a harmonic mean of 42.6. Their density-of-states mass, with all bands and valleys, is 33.5 mₑ. At the edge's own wavevector, the next band lies 0.01 eV higher. Among the states within 0.1 eV of the edge, that vertical distance falls to zero.", "The gap of these bands, 0.46 eV, is well under HSE06's with spin–orbit coupling, 0.80, so their edges may be other states than the real ones, or have other shapes.", "The conduction band may be cerium's 4f, which r²SCAN misplaces.", "The remaining notes are on the crystal's structure and ground state.", "Its Ce comes out tetravalent, with no moment, which is doubtful in a compound without N, O, F or Cl: in our tests Ce was trivalent in all 30 such compounds that had a gap and a measured structure, though most of their formulas ask for that. So the real crystal, if it exists, may have moments on Ce, and then a narrower gap or none, whatever the method's usual error."], "on_the_method": {"known_error": "We have no test on bands as narrow as its electrons', whose masses depend strongly on the functional, and whose real carriers often hop as small polarons."}}, "run_times": {"this_property": ["r²SCAN+rVV10 single point with band energies, 6 runs (12 atoms, 81 k-points): from 14 s (bands at 251 k-points) to 40 s (bands at 206 k-points) on 16 vCPUs, summing to 2.9 min.", "r²SCAN+rVV10 single point with band energies (12 atoms, 81 k-points, bands at 1 k-point): 35 s on 4 vCPUs (Intel Xeon).", "BoltzTraP2, band interpolation and Boltzmann transport (12 atoms, 18 bands, 698 irreducible k-points): 16 s on 4 vCPUs (AMD EPYC).", "Together these used 49 vCPU-minutes."]}}